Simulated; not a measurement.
{"formula": "ZrGaAl", "space_group": "Pnma", "property": "Bader charges", "method": {"name": "r²SCAN, with Bader's analysis of the density", "program": "our DFT code", "known_error": "In our tests on over 100 crystals, our DFT code's and VASP's mean charges of an element differed by 0.01 e in the median, and by about 0.3 e at most, in perchlorates, where our DFT code's match a calculation with all the electrons."}, "notes": ["A Bader charge is not an oxidation state: in a salt it's usually smaller, and in an alloy it also counts how the atoms share the space.", "Our own script averages the atoms' charges, and gives any maximum of the density on a bond between two like atoms of a non-metal or metalloid to those atoms.", "Electrons between the atoms, as in an electride, count as an atom's unless the density has a maximum there."], "structure": {"cell": {"a": 6.653, "b": 4.015, "c": 7.911}, "sites": [["Zr", "4c", 0.0114, 0.25, 0.1774], ["Ga", "4c", 0.2811, 0.25, 0.8875], ["Al", "4c", 0.1755, 0.25, 0.5768]], "relaxed_in": "r²SCAN", "starting_structure": "a guess, made by putting other elements into another crystal's structure, and relaxing or resizing it with learned potentials"}, "values": {"mean_charges_e": {"Zr": 1.24, "Ga": -2.08, "Al": 0.83}, "mean_basin_volumes_Å3": {"Zr": 16.2, "Ga": 24.6, "Al": 12.1}}, "ground_state": {"method": "r²SCAN", "program": "our DFT code", "energy_above_hull_meV_per_atom": 0, "magnetic_order": "none"}, "run_times": {"this_property": ["Our DFT code, r²SCAN single point with Bader charges (12 atoms, 420 k-points): 41 s on 4 vCPUs (AMD EPYC)."]}}